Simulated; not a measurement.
{"material": "amorphous Si₈₉Al₁₁ oxynitride with 30% N", "family": "silicate, aluminate and oxynitride glasses", "design": {"Al": 11, "Mg": 0, "Sr": 0, "La": 0, "Y": 0, "Sc": 0, "Ta": 0, "Ti": 0, "nitrogen": 30}, "nominal_atomic_percent": {"Si": 33.07, "Al": 4.09, "O": 43.99, "N": 18.85}, "method": "One small cell of this glass, which a learned potential quenched from the melt. r²SCAN in the DFT code relaxed the atoms without spin, in a cell whose volume the potential had set, and HSE06 was run on the result. A gap lies between a cell's highest filled and lowest empty levels at Γ, so tail and defect states count. The formation energy is from the elements' crystals and O₂ and N₂ molecules, with no correction. The quench is many orders of magnitude faster than any real melt's, and the glass has no hydrogen or pores, so a deposited film may be denser or lighter. This composition may crystallise, unmix or lose nitrogen when it is really melted.", "check_against_measurements": "None of these values has been checked against measurements.", "atoms_in_the_cell": {"Al": 4, "N": 16, "O": 36, "Si": 27}, "shows_crystalline_order": false, "formation_energy_ev_per_atom": -2.272, "r2scan_gap_ev": 4.049, "hse06_gap_ev": 4.986, "relaxation": {"converged": true, "steps": 6, "energy_change_ev": -0.095, "largest_force_left_ev_per_angstrom": 0.044}, "structure_from_the_learned_potential": {"cubic_cell_side_angstrom": 10.223, "positions_angstrom": {"Al": [[8.287, 0.37, 0.375], [9.765, 2.909, 7.349], [5.728, 1.886, 9.866], [0.036, 5.532, 6.945]], "N": [[5.952, 8.034, 0.311], [0.163, 2.448, 3.815], [7.195, 7.298, 2.831], [8.684, 1.508, 2.026], [5.602, 5.537, 1.666], [1.681, 1.394, 1.544], [7.464, 5.649, 9.655], [4.497, 5.719, 9.685], [1.521, 8.648, 0.602], [5.683, 3.419, 8.811], [5.879, 5.55, 6.98], [4.335, 1.588, 0.812], [6.167, 10.079, 2.382], [6.733, 0.378, 9.58], [1.599, 6.377, 6.454], [7.097, 7.953, 8.181]], "O": [[1.983, 3.764, 5.534], [6.948, 1.664, 4.268], [7.075, 7.648, 5.475], [5.152, 0.473, 5.872], [9.877, 3.694, 0.633], [8.259, 9.103, 1.265], [2.068, 3.165, 9.845], [7.363, 3.011, 0.379], [2.991, 6.52, 1.599], [3.41, 4.543, 7.517], [1.792, 7.508, 4.081], [5.263, 3.179, 5.571], [0.619, 9.948, 2.872], [4.8, 9.341, 8.132], [1.203, 9.309, 8.288], [1.24, 5.782, 10.12], [3.303, 3.924, 1.619], [9.408, 7.189, 4.456], [8.035, 4.487, 2.43], [0.272, 1.379, 7.087], [3.932, 5.45, 5.123], [0.62, 5.106, 3.81], [6.458, 5.156, 4.319], [0.373, 4.302, 8.272], [0.294, 6.852, 2.03], [9.798, 0.206, 9.814], [8.662, 6.306, 7.321], [3.496, 8.463, 6.003], [4.454, 1.567, 3.556], [9.774, 4.078, 5.952], [9.631, 7.696, 9.414], [0.988, 9.197, 5.862], [8.222, 9.584, 4.016], [3.435, 9.666, 2.282], [2.811, 0.583, 6.969], [8.292, 3.231, 8.161]], "Si": [[6.123, 9.088, 9.087], [5.397, 4.807, 5.463], [7.543, 0.602, 3.188], [8.566, 3.241, 1.529], [1.885, 9.876, 1.795], [4.812, 4.779, 8.283], [1.243, 0.103, 7.028], [1.979, 7.9, 5.653], [4.083, 9.815, 6.742], [0.848, 4.236, 9.853], [7.274, 3.923, 9.166], [6.808, 8.575, 1.701], [0.595, 3.736, 4.656], [0.299, 1.348, 2.655], [5.965, 6.316, 0.15], [2.719, 5.077, 6.147], [8.016, 7.974, 4.18], [6.959, 6.884, 6.863], [6.841, 5.59, 2.811], [8.317, 6.966, 8.88], [2.851, 2.485, 0.914], [0.479, 6.682, 3.606], [3.987, 5.32, 1.135], [4.605, 0.6, 2.225], [0.363, 9.056, 9.617], [5.419, 1.731, 4.863], [1.546, 6.96, 1.002]]}}, "structure_relaxed_by_dft": {"cubic_cell_side_angstrom": 10.223, "positions_angstrom": {"Al": [[8.285, 0.377, 0.38], [9.749, 2.91, 7.343], [5.698, 1.866, 9.843], [0.028, 5.544, 6.941]], "N": [[5.985, 8.033, 0.297], [0.217, 2.374, 3.909], [7.213, 7.292, 2.82], [8.7, 1.506, 2.041], [5.603, 5.524, 1.644], [1.676, 1.41, 1.556], [7.446, 5.645, 9.635], [4.493, 5.752, 9.667], [1.513, 8.657, 0.596], [5.669, 3.427, 8.826], [5.876, 5.55, 6.964], [4.318, 1.583, 0.802], [6.172, 10.089, 2.363], [6.738, 0.383, 9.574], [1.592, 6.381, 6.442], [7.092, 7.964, 8.165]], "O": [[1.978, 3.746, 5.59], [6.947, 1.648, 4.285], [7.105, 7.626, 5.466], [5.132, 0.476, 5.88], [9.893, 3.709, 0.656], [8.283, 9.103, 1.262], [2.059, 3.156, 9.817], [7.397, 2.991, 0.359], [3.005, 6.543, 1.613], [3.426, 4.544, 7.515], [1.81, 7.509, 4.089], [5.256, 3.168, 5.567], [0.619, 9.938, 2.857], [4.789, 9.352, 8.144], [1.167, 9.282, 8.268], [1.277, 5.78, 10.125], [3.281, 3.943, 1.585], [9.427, 7.178, 4.444], [8.026, 4.485, 2.418], [0.254, 1.38, 7.098], [3.924, 5.432, 5.118], [0.652, 5.081, 3.826], [6.439, 5.142, 4.3], [0.351, 4.311, 8.283], [0.33, 6.83, 2.039], [9.8, 0.233, 9.822], [8.661, 6.315, 7.338], [3.493, 8.467, 6.021], [4.453, 1.564, 3.553], [9.755, 4.089, 5.957], [9.606, 7.712, 9.428], [1.005, 9.228, 5.84], [8.217, 9.577, 4.011], [3.42, 9.675, 2.291], [2.799, 0.583, 7.008], [8.269, 3.238, 8.137]], "Si": [[6.119, 9.101, 9.079], [5.384, 4.789, 5.453], [7.537, 0.603, 3.197], [8.565, 3.243, 1.52], [1.883, 9.893, 1.784], [4.814, 4.796, 8.285], [1.232, 0.109, 7.034], [1.98, 7.919, 5.66], [4.068, 9.823, 6.759], [0.856, 4.241, 9.853], [7.269, 3.917, 9.163], [6.826, 8.581, 1.689], [0.609, 3.715, 4.688], [0.31, 1.34, 2.685], [5.963, 6.32, 0.143], [2.712, 5.074, 6.155], [8.038, 7.966, 4.169], [6.973, 6.871, 6.856], [6.827, 5.591, 2.8], [8.303, 6.975, 8.884], [2.841, 2.49, 0.9], [0.511, 6.658, 3.616], [3.977, 5.331, 1.115], [4.595, 0.599, 2.222], [0.35, 9.076, 9.622], [5.408, 1.717, 4.859], [1.564, 6.974, 1.002]]}}, "run_times": ["a learned potential's quench at 7 K/ps in LAMMPS, 4 melts to a run, 4 runs (398 to 401 atoms): 5,155 to 5,351 s each on 4 vCPUs (AMD EPYC).", "a learned potential's quench of 6 small cells in LAMMPS (81 atoms): 333 s on 4 vCPUs (AMD EPYC).", "r²SCAN relaxation, 6 runs (78 to 83 atoms): 16 to 47 s each on 16 vCPUs (AMD EPYC, Intel Xeon).", "r²SCAN single point, 6 runs (78 to 83 atoms): 5 to 10 s each on 16 vCPUs (AMD EPYC, Intel Xeon).", "HSE06 single point, 6 runs (78 to 83 atoms): 10 to 13 s each on 16 vCPUs (AMD EPYC)."]}